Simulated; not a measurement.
{"property": "nucleation of a metal on a surface: a small cluster, flat against heaped", "metal": "Sb", "atoms": 2, "substrate": "α-cristobalite SiO₂(101) with 4.9 F per nm²", "series": ["Sb clusters on α-cristobalite SiO₂(101) with 4.9 F per nm², by the number of atoms", "Clusters of 2 atoms on α-cristobalite SiO₂(101) with 4.9 F per nm², by the metal", "Clusters of 2 Sb atoms, by the substrate"], "slab": "The slab was cut from the bulk crystal, with two sheets of tetrahedra. Its lowest layers are held at the bulk's places, and their cut bonds are capped with H. Its top was annealed with the learned potential PET-MAD-S 1.6, and r²SCAN+rVV10 then chose among several forms. Its cell has 104 atoms.", "method": "Plane-wave PAW DFT, with a dipole correction, a 2×2 k-mesh and 0.03 eV of Gaussian smearing, from which the energies are extrapolated to none. r²SCAN+rVV10 (cutoff 570 eV) chose the structures. PBEsol (510 eV) and rev-vdW-DF2 (510 eV) relaxed those again wherever they give a value, with no wider search. All are on r²SCAN+rVV10's lattice. HSE06+D3(BJ) (510 eV) gives single points on r²SCAN+rVV10's structures. In the DFT code each final energy had a search for lower electronic states with collinear spins, which doesn't try every magnetic order. There is no spin–orbit, zero-point or thermal term, and no vibrations were calculated. The free atom is in each method's lowest state, which needn't be the real atom's.", "search": "The learned potentials PET-MAD-S v1.6.0 and PET-OMat-S v1.0.0 (with D3) and a third one relaxed 350 random, grown and altered starts, and any that split or came within 4.3 Å of its periodic image was dropped. r²SCAN+rVV10 at 450 eV on a 1×1 k-mesh shifted off Γ began to relax 16 of their low structures, and went on with 8, of which 4 had the full settings. A potential also chose some of the relaxations' steps, but every structure here ends on DFT's own forces (at most 0.06 eV/Å, or 0.08 in the other relaxed methods).", "definitions": "A cluster is heaped if an atom sits on top of others, or stands over 1.2 Å above one and clearly further from the slab, so an upright one counts. Any other is called flat, and can be tilted, puckered or even three-dimensional. Either may be a saddle. One under which a bond of the slab has parted counts apart, as reacted. Reactions, alloying and defects weren't searched for. But for their difference, the energies are of the lower of flat and heaped, and a positive binding is a gain.", "known_errors": "This method missed our own marks against measurements. In r²SCAN+rVV10, dimers' binding on metals had a median error of 47% (0.09 eV; always guessing the measured median gives 34%), too strong in 6 of 14, with the right sign in 10 of 11 changes over 0.1 eV. Lone atoms' binding, nearly all on metals, had a median error of 26% (0.53 eV; always guessing the measured median gives 15%), too strong in 21 of 26, with the right sign in 48 of 62 changes over 0.1 eV. Whether the flat cluster of six is the lower gave the observed wetting in 50 of 59 pairs, and wrongly said 'wets' in 9 and 'does not wet' in 0, while guessing that metals alone are wetted gets 50. No nitride, silica or passivated face was among these. A search of twice the effort from another seed, on 25 random pairs of this sort, ended over 0.1 eV lower for 8 of 129 structures and as much higher for 1 (by at most 1.2 eV, or 11% of that one's binding against free atoms). It found 6 forms that the first hadn't, and missed 3. With a denser mesh (and a metal one layer thicker) or a wider sheet, the binding per atom of 12 clusters of four against free atoms moved by at most 0.09 eV (2%). Heaped less flat moved by at most 0.11 eV (10% of its mean size), but for one case whose new search missed the lowest heap, by 2.0 eV.", "energies_eV": {"heaped less flat, for the whole cluster (positive if flat is lower)": {"r²SCAN+rVV10": 0.05, "PBEsol": 0.01, "rev-vdW-DF2": 0.05, "HSE06+D3(BJ)": 0.1}, "binding per atom, against lone adatoms": {"r²SCAN+rVV10": 1.38, "PBEsol": 1.75, "rev-vdW-DF2": 1.62, "HSE06+D3(BJ)": 1.35}, "binding of the last atom, against a lone adatom": {"r²SCAN+rVV10": 2.76, "PBEsol": 3.5, "rev-vdW-DF2": 3.23, "HSE06+D3(BJ)": 2.7}, "binding per atom, against free atoms": {"r²SCAN+rVV10": 1.55, "PBEsol": 1.78, "rev-vdW-DF2": 1.78, "HSE06+D3(BJ)": 1.6}}, "agreement_on_the_sign": {"heaped less flat, for the whole cluster (positive if flat is lower)": "too close to tell, as a value is within 0.05 eV of zero", "binding per atom, against lone adatoms": "all 4 methods agree"}, "structures_in_r²SCAN+rVV10": {"surface_cell_ang": [[12.86, 0.0], [-2.05, 12.69]], "flat": {"shape": "a line", "raised_atoms": 0, "distances_between_neighbours_ang": [2.48], "each_atom's_nearest_in_the_slab_ang": ["F 3.73", "O 3.62"], "heights_over_the_clean_slab's_highest_atom_but_H_ang": [1.9, 1.94], "largest_move_of_a_slab_atom_but_H_ang": 0.07, "bader_charge_e": 0.07, "atoms'_Hirshfeld_moments_muB": [0.0, 0.0], "moment_of_the_cell_muB": 0.0, "highest_filled_and_lowest_empty_level_on_the_mesh_from_the_vacuum_eV": [-6.14, -3.64], "binding_within_the_cluster_lifted_off_and_frozen_eV": 2.83, "binding_of_that_frozen_cluster_to_the_slab_eV": 0.27, "distance_to_its_periodic_image_ang": 10.6, "atoms_from_its_middle_ang": ["Sb -1.15 0.46 -0.02", "Sb 1.15 -0.46 0.02"], "nearest_slab_atoms_ang": ["O 0.97 -1.83 -3.33", "F -4.29 -0.16 -1.92", "O -2.77 1.37 -3.32", "F 1.26 2.48 -2.41", "F -0.55 -3.36 -1.93"]}, "heaped": {"shape": "a line", "raised_atoms": 1, "distances_between_neighbours_ang": [2.47], "each_atom's_nearest_in_the_slab_ang": ["F 4.94", "F 3.63"], "heights_over_the_clean_slab's_highest_atom_but_H_ang": [3.8, 1.49], "largest_move_of_a_slab_atom_but_H_ang": 0.02, "bader_charge_e": 0.05, "atoms'_Hirshfeld_moments_muB": [0.0, 0.0], "moment_of_the_cell_muB": 0.0, "highest_filled_and_lowest_empty_level_on_the_mesh_from_the_vacuum_eV": [-6.1, -3.56], "binding_within_the_cluster_lifted_off_and_frozen_eV": 2.83, "binding_of_that_frozen_cluster_to_the_slab_eV": 0.21, "distance_to_its_periodic_image_ang": 12.3, "atoms_from_its_middle_ang": ["Sb -0.26 0.36 1.15", "Sb 0.26 -0.36 -1.15"], "nearest_slab_atoms_ang": ["F 2.26 1.96 -3.10", "O -1.75 0.90 -4.04", "F 0.47 -3.82 -2.64", "F -3.26 -0.63 -2.64", "O 1.99 -2.29 -4.04", "O -0.62 -2.37 -4.49", "O 0.71 1.01 -4.98", "Si 0.68 -3.22 -4.07"]}}, "states_in_HSE06+D3(BJ)": {"flat": {"moment_of_the_cell_muB": 0.0, "highest_filled_and_lowest_empty_level_on_the_mesh_from_the_vacuum_eV": [-6.32, -3.38]}, "heaped": {"moment_of_the_cell_muB": 0.0, "highest_filled_and_lowest_empty_level_on_the_mesh_from_the_vacuum_eV": [-6.28, -3.31]}, "clean slab": {"band_edges_from_the_vacuum_on_a_2x2_mesh_through_Gamma_eV": [-10.29, -2.06]}, "D3's_part_of_heaped_less_flat_which_can_jump_with_coordination_eV": 0.1}, "lone_adatom": {"binding_against_the_free_atom_eV": {"r²SCAN+rVV10": 0.17, "PBEsol": 0.03, "rev-vdW-DF2": 0.16, "HSE06+D3(BJ)": 0.25}, "in_r²SCAN+rVV10": {"each_atom's_nearest_in_the_slab_ang": ["F 3.71"], "heights_over_the_clean_slab's_highest_atom_but_H_ang": [1.6], "largest_move_of_a_slab_atom_but_H_ang": 0.03, "bader_charge_e": 0.05, "atoms'_Hirshfeld_moments_muB": [2.8], "moment_of_the_cell_muB": 3.0, "highest_filled_and_lowest_empty_level_on_the_mesh_from_the_vacuum_eV": [-5.95, -3.32]}}, "free_atom's_unpaired_electrons": {"r²SCAN+rVV10": 3.0, "PBEsol": 3.0, "rev-vdW-DF2": 3.0, "HSE06+D3(BJ)": 3.0}, "clean_slab_in_r²SCAN+rVV10": {"band_edges_from_the_vacuum_on_a_2x2_mesh_through_Gamma_eV": [-9.39, -2.32]}, "run_times": ["relaxations with a learned potential, and not DFT, 6 runs (105 to 106 atoms): 1 to 11 s each on one shared H100.", "search for a cluster's structures on the learned potential PET-MAD-S v1.6.0, 2 runs (105 to 106 atoms): 262 to 863 s each on 8 vCPUs (AMD EPYC).", "search for a cluster's structures on the learned potential PET-OMat-S v1.0.0, 2 runs (105 to 106 atoms): 463 to 880 s each on 8 vCPUs (AMD EPYC).", "r²SCAN+rVV10 points of a first look at a cluster, in the DFT code, 8 runs (105 to 106 atoms): 114 to 304 s each on 8 vCPUs (AMD EPYC, AMD EPYC 9755, Intel Xeon).", "r²SCAN+rVV10 points of a first look at a cluster (first steps chosen on PET-MAD-S v1.6.0, corrected to them), in the DFT code, 10 runs (105 to 106 atoms): 83 to 662 s each on 8 vCPUs (AMD EPYC, AMD EPYC 9755, Intel Xeon).", "r²SCAN+rVV10 points of a first look at a cluster (first steps chosen on PET-OMat-S v1.0.0, corrected to them), in the DFT code, 6 runs (105 to 106 atoms): 204 to 338 s each on 8 vCPUs (AMD EPYC, AMD EPYC 9755, Intel Xeon).", "r²SCAN+rVV10 points that relax a cluster, in the DFT code, 5 runs (105 to 106 atoms): 32 to 72 s each on 8 vCPUs (AMD EPYC, AMD EPYC 9755).", "r²SCAN+rVV10 points that relax a cluster (first steps chosen on PET-MAD-S v1.6.0, corrected to them), in the DFT code, 2 runs (105 to 106 atoms): 52 to 286 s each on 8 vCPUs (AMD EPYC, AMD EPYC 9755).", "r²SCAN+rVV10 points that relax a cluster, with the search for lower states, in the DFT code, 5 runs (105 to 106 atoms): 308 to 625 s each on 16 vCPUs (AMD EPYC 9755, Intel Xeon, Intel Xeon 6975P-C).", "PBEsol points that relax a cluster, with the search for lower states, in the DFT code, 3 runs (105 to 106 atoms): 142 to 399 s each on 16 vCPUs (AMD EPYC, Intel Xeon).", "rev-vdW-DF2 points that relax a cluster, with the search for lower states, in the DFT code, 3 runs (105 to 106 atoms): 157 to 655 s each on 16 vCPUs (AMD EPYC, AMD EPYC 9755, Intel Xeon).", "HSE06+D3(BJ) single point of a cluster on its slab, with the search for lower states, in the DFT code, 3 runs (105 to 106 atoms): 924 to 1,301 s each on 32 vCPUs (AMD EPYC, AMD EPYC 9755).", "r²SCAN+rVV10 single points of a cluster lifted off its slab, with the search for lower states, in the DFT code, 2 runs (2 atoms): 53 to 92 s each on 8 vCPUs (AMD EPYC, Intel Xeon).", "r²SCAN+rVV10 relaxation of a clean slab (104 atoms): 128 s on 16 vCPUs (AMD EPYC).", "test of whether clusters break a slab's bonds, on the learned potential PET-MAD-S v1.6.0 (108 atoms): 185 s on 4 vCPUs (Intel Xeon).", "test of whether clusters break a slab's bonds, on the learned potential PET-OMat-S v1.0.0 (108 atoms): 259 s on 4 vCPUs (Intel Xeon).", "drawing of a cluster's random starts, 14 runs (105 to 110 atoms): 3 to 5 s each on 4 vCPUs (AMD EPYC, Intel Xeon).", "r²SCAN+rVV10 points that relax a cluster (first steps chosen on PET-OMat-S v1.0.0, corrected to them), in the DFT code (105 atoms): 962 s on 8 vCPUs (Intel Xeon).", "r²SCAN+rVV10 points that relax a cluster, with the search for lower states (first steps chosen on PET-MAD-S v1.6.0, corrected to them), in the DFT code (105 atoms): 296 s on 16 vCPUs (AMD EPYC).", "PBEsol relaxation of a clean slab, 2 runs (104 atoms): 28 to 77 s each on 16 vCPUs (AMD EPYC).", "rev-vdW-DF2 relaxation of a clean slab, 2 runs (104 atoms): 52 to 108 s each on 16 vCPUs (AMD EPYC).", "r²SCAN+rVV10 single point of a clean slab, with the search for lower states, in the DFT code (104 atoms): 101 s on 16 vCPUs (AMD EPYC).", "r²SCAN+rVV10 states of a free atom in the DFT code (1 atoms): 58 s on 8 vCPUs (AMD EPYC).", "r²SCAN+rVV10 single point of a clean slab, for its band edges, in the DFT code (104 atoms): 9 s on one H200.", "PBEsol single point of a clean slab, with the search for lower states, in the DFT code (104 atoms): 59 s on 16 vCPUs (AMD EPYC).", "PBEsol states of a free atom in the DFT code (1 atoms): 46 s on 8 vCPUs (Intel Xeon).", "rev-vdW-DF2 single point of a clean slab, with the search for lower states, in the DFT code (104 atoms): 75 s on 16 vCPUs (AMD EPYC).", "rev-vdW-DF2 states of a free atom in the DFT code (1 atoms): 109 s on 8 vCPUs (Intel Xeon).", "HSE06+D3(BJ) single point of a clean slab, with the search for lower states, in the DFT code (104 atoms): 43 s on one H200.", "HSE06+D3(BJ) states of a free atom in the DFT code (1 atoms): 38 s on 8 vCPUs (Intel Xeon).", "HSE06+D3(BJ) single point of a clean slab, for its band edges, in the DFT code (104 atoms): 10 s on one H100."]}